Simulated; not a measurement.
{"material": "Pmc2₁ InGaN₂(010) [wurtzite (10-10)] on P-3m1 Tm₂O₂S(0001)", "family": "junctions of semiconductors and insulators", "design": {"substrate": "Tm2O2S", "film": "InGaN2", "fit": 1}, "method": "One abrupt interface between two stoichiometric slabs in vacuum, at 0 K, with the film strained to the substrate. Indices are on the axes of each space group's standard setting. Each crystal was relaxed beforehand in r²SCAN+rVV10 in VASP. The learned potential PET-MAD ranked its faces and endings, and with D3 chose the arrangement, and but for magnetic metals and some other magnets set the film's thinning and inner displacements and each slab's far face, which DFT holds as they are. r²SCAN+rVV10 in our DFT code (PAW, 480 eV, dipole correction) relaxed up to 6 Å on each side of the interface, and the same atoms of each slab alone, for up to three pairs of endings. The values are those of the pair with the highest work of separation less the cost of its two cuts, which is the potential's less what the bare slabs gain in DFT. Band edges are those of the unstrained bulk crystals in HSE06, plus any spin–orbit shift from r²SCAN in VASP, lined up by the atoms' potentials in each slab's middle, and followed to the interface along any field there.", "check_against_measurements": {"summary": "The valence offsets were compared with published measurements on 103 pairs, whatever face was measured, and the conduction offsets on 40, many of them derived from measured gaps. They were 0.91 and 0.93 eV off (root mean square). Half of the valence offsets were within 0.38 eV, but 19 missed by over 1 eV, and the worst by 3.9 eV. Sorted afterwards, those with a face that is said to be made neutral by a partly filled plane, or with a warning of a field, did no better than predicting no change, and those with a gap of over 6 eV were about 1.2 eV off. The work and the dipole are unchecked. About a fifth of the library was added after this comparison: most of its magnets, ordered alloys and semimetals, every crystal of over 24 atoms, and those with Pr, Nd or a noble gas.", "properties": {"valence offset": {"bar": "missed, with a mean error in a change of 0.92 eV, against a bar of 0.35 and 1.76 for predicting no change", "least_change_taken_as_resolved": "0.95 eV"}, "conduction offset": {"bar": "missed, with a mean error in a change of 0.70 eV, against a bar of 0.35 and 1.42 for predicting no change", "least_change_taken_as_resolved": "0.95 eV"}}}, "known_limit": "Where our DFT code holds a lanthanide's 4f shell in the core, it uses pslibrary's PAW files with an added f projector. That projector was set by agreement with VASP, so a repeat in VASP isn't wholly independent.", "warnings": ["Under this face, InGaN₂'s ordered cell has planes with unlike shares of In and Ga, where a random alloy's are alike. So its bare levels and the values belong to this ordering and ending, and needn't be the alloy's.", "The 4f electrons of Tm are held in the core, as for a trivalent atom, by pslibrary's PAW files with an added f projector that was set by agreement with VASP.", "InGaN₂ is a small ordered cell, which stands for a crystal whose mixed atoms are usually disordered. Its gap and band edges may differ from a random one's by a few tenths of an eV.", "Nothing tests how far the two crystals would react in time, or whether this interface could be grown. Other faces, endings or oxygen contents can give very different values."], "caution": "Some of these results are doubtful; see the notes after them.", "substrate": {"formula": "Tm2O2S", "space_group": "P-3m1", "lattice_lengths_A": [3.705, 3.705, 6.474], "face": "(0001)", "cells_in_the_ending": 1, "outer_planes_before_relaxing": "O, Tm at 0.6 Å, S at 2.4 Å", "on_the_relaxed_bare_face": "each element's outermost atom lies at a depth of 0.0 Å for O, 0.6 Å for Tm and 2.4 Å for S", "hse06_gap_eV": 4.13, "r2scan_rvv10_gap_without_spin_orbit_coupling_eV": 3.45, "spin_orbit_coupling_included": true, "bare_ionisation_energy_eV": 5.89, "bare_electron_affinity_eV": 1.76}, "film": {"formula": "InGaN2", "space_group": "Pmc2_1", "lattice_lengths_A": [3.341, 5.848, 5.45], "face": "(010)", "cells_in_the_ending": 1, "outer_planes_before_relaxing": "InN, GaN at 1.0 Å, GaN at 2.8 Å", "on_the_relaxed_bare_face": "each element's outermost atom lies at a depth of 0.0 Å for N, 0.2 Å for In and 0.9 Å for Ga", "note": "The lattice lengths are the unstrained crystal's, and the bare levels the strained film's.", "hse06_gap_eV": 1.59, "r2scan_rvv10_gap_without_spin_orbit_coupling_eV": 0.82, "spin_orbit_coupling_included": true, "bare_ionisation_energy_eV": 5.91, "bare_electron_affinity_eV": 4.31}, "fit": "2 cells of InGaN₂(010) on 3 of Tm₂O₂S(0001), with [101] along [1-100], in 35.7 Å² and 109 atoms; the film is strained by +2.0% and −4.0% in the plane and +1.0% along its normal", "values": {"valence_offset_eV": 0.35, "conduction_offset_eV": -2.19, "work_of_separation_J_per_m2": 1.35, "shortest_distance_across_A": 2.24, "interface_dipole_eV": 0.37, "alignment": "straddling (type I), with the lower conduction edge in InGaN₂ and the higher valence edge in InGaN₂"}, "standard_errors": {"valence_offset_eV": 0.04, "conduction_offset_eV": 0.04, "interface_dipole_eV": 0.34, "shortest_distance_across_A": 0.13}, "definitions": {"valence_offset_eV": "The film's valence edge less the substrate's.", "conduction_offset_eV": "The film's conduction edge less the substrate's.", "work_of_separation_J_per_m2": "The energy to part the interface into two relaxed slabs, with the film still strained.", "shortest_distance_across_A": "The shortest distance between an atom of the substrate and one of the film.", "interface_dipole_eV": "How far joining raises the film's levels against the substrate's, from where a common vacuum level puts them.", "standard_errors": "Rough allowances for tied endings, a field in a slab, charge in r²SCAN's bands or a semimetal's gap on the k-mesh. They aren't statistical, and leave out the method's own error."}, "search": ["the learned potential PET-MAD, with D3's dispersion, relaxed 32 placings of 2 pairs of endings, and has a work of separation of 1.22 J/m² for this one", "Tm₂O₂S ends, before relaxing and in one cell of its face, in O, Tm at 0.6 Å, S at 2.4 Å", "InGaN₂ ends, before relaxing and in one cell of its face, in InN, GaN at 1.0 Å, GaN at 2.8 Å", "InGaN₂'s indices are on its ordered cell's axes, and its (010) is the (10-10) face of its parent wurtzite", "the potential has no spin, and was given Y in place of Tm"], "other_endings": ["in the same DFT with InGaN₂ ending in GaN, InN at 1.0 Å, which ranks 0.01 J/m² behind: valence offset +0.27 eV, conduction offset −2.27 eV, dipole +1.04 eV and work of separation 1.35 J/m², with a bare ionisation energy of 6.66 eV for InGaN₂ and Ga–O nearest across (its joined cell's furthest atom, of O, moved 0.43 Å; less sure, for a field in a slab)", "another pair of endings ties with the first, in this ranking or in the potential's alone, so its values could have come first"], "bonding": "shortest distance across 2.24 Å (In–O, the film's atom first); contacts within 1.17 times their covalent radii and 0.7 Å of both atoms' shortest: In–O 5.6 per nm² at 2.24–2.29 Å, N–Tm 5.6 per nm² at 2.36–2.46 Å", "structure": {"cell_A": [[0.0, 6.418, 0.0], [-5.558, -3.209, 0.0], [0.0, 0.0, 56.0]], "symbols": "O Tm S Tm O O Tm S Tm O O Tm S Tm O O Tm S Tm O O Tm S Tm O O Tm S Tm O O Tm S Tm O O Tm S Tm O O Tm S Tm O In N Ga N N Ga N In In N Ga N N Ga N In In N Ga N N Ga N In In N Ga N N Ga N In In N Ga N N Ga N In In N Ga N N Ga N In In N Ga N N Ga N In In N Ga N N Ga N In", "substrate_atoms": 45, "positions_from_the_learned_potential_A": [[-3.71, 2.14, 7.09], [-1.85, 1.07, 7.71], [-3.71, 0.0, 9.61], [-3.71, 2.14, 11.5], [-1.85, 1.07, 12.12], [-3.71, 2.14, 13.79], [-1.85, 1.07, 14.36], [-3.71, 0.0, 16.19], [-3.71, 2.14, 18.03], [-1.85, 1.07, 18.59], [-3.72, 2.13, 20.33], [-1.85, 1.08, 20.93], [-3.59, 0.03, 22.87], [-3.83, 2.04, 24.88], [-1.72, 1.35, 25.39], [-0.0, 2.14, 7.09], [-3.71, -2.14, 7.71], [-0.0, 0.0, 9.61], [-0.0, 2.14, 11.5], [-3.71, -2.14, 12.12], [0.0, 2.14, 13.79], [-3.71, -2.14, 14.36], [0.0, 0.0, 16.19], [0.0, 2.14, 18.03], [-3.71, -2.14, 18.59], [-5.54, -1.07, 20.35], [-3.69, 4.27, 20.92], [-0.01, 6.36, 22.84], [-0.02, 2.19, 24.36], [-3.76, 4.22, 25.5], [-1.85, -1.07, 7.09], [-0.0, 4.28, 7.71], [-1.85, 3.21, 9.61], [-1.86, -1.07, 11.5], [0.0, 4.28, 12.12], [-1.85, 5.35, 13.79], [0.0, 4.28, 14.36], [-1.85, 3.21, 16.19], [-1.85, 5.35, 18.03], [0.0, 4.28, 18.59], [-1.85, -1.06, 20.33], [-0.02, 4.28, 20.93], [-1.93, 3.22, 22.77], [-1.87, -0.98, 25.02], [-0.16, 4.17, 25.15], [-2.03, -0.93, 48.64], [-3.04, 3.74, 48.91], [-1.92, 2.47, 48.02], [-2.89, 0.79, 47.79], [-1.5, 3.2, 46.18], [-0.53, 4.88, 45.98], [-4.39, 1.41, 45.09], [-3.3, 3.3, 45.06], [-1.92, -0.73, 43.03], [-3.01, 3.8, 42.97], [-1.92, 2.48, 42.02], [-2.89, 0.79, 41.91], [-1.5, 3.2, 40.26], [-0.53, 4.89, 40.15], [-4.4, 1.4, 39.19], [-3.31, 3.28, 39.14], [-1.92, -0.73, 37.12], [-3.01, 3.8, 37.07], [-1.92, 2.48, 36.12], [-2.89, 0.79, 36.0], [-1.5, 3.2, 34.36], [-0.53, 4.89, 34.24], [-4.4, 1.4, 33.29], [-3.31, 3.28, 33.23], [-1.9, -0.74, 31.2], [-3.02, 3.82, 31.16], [-1.92, 2.49, 30.26], [-2.87, 0.79, 30.09], [-1.44, 3.18, 28.48], [-0.39, 4.83, 28.26], [-4.21, 1.57, 27.34], [-3.3, 3.48, 27.58], [-4.81, 0.67, 48.64], [-0.26, 2.14, 48.91], [-4.7, -2.34, 48.02], [-0.11, 5.6, 47.79], [-4.28, -1.61, 46.18], [-3.31, 0.06, 45.98], [-1.61, -0.2, 45.09], [-0.52, 1.69, 45.06], [-4.7, 0.87, 43.03], [-0.23, 2.2, 42.97], [-4.7, -2.33, 42.02], [-0.11, 5.6, 41.91], [-4.28, -1.62, 40.26], [-3.31, 0.08, 40.15], [-1.62, -0.21, 39.19], [-0.53, 1.68, 39.14], [-4.7, 0.87, 37.12], [-0.23, 2.2, 37.07], [-4.7, -2.33, 36.12], [-0.11, 5.6, 36.0], [-4.28, -1.62, 34.36], [-3.31, 0.08, 34.24], [-1.62, -0.21, 33.29], [-0.53, 1.68, 33.23], [-4.68, 0.88, 31.22], [-0.24, 2.22, 31.2], [-4.73, -2.31, 30.27], [-0.09, 5.6, 30.07], [-4.45, -1.49, 28.51], [-3.34, 0.12, 28.29], [-1.7, -0.49, 27.37], [-0.79, 1.43, 27.49]], "relaxed_positions_A": [[-3.71, 2.14, 7.09], [-1.85, 1.07, 7.71], [-3.71, 0.0, 9.61], [-3.71, 2.14, 11.5], [-1.85, 1.07, 12.12], [-3.71, 2.14, 13.79], [-1.85, 1.07, 14.36], [-3.71, 0.0, 16.19], [-3.71, 2.14, 18.03], [-1.85, 1.07, 18.59], [-3.72, 2.13, 20.27], [-1.85, 1.08, 20.84], [-3.6, 0.03, 22.75], [-3.83, 2.03, 24.72], [-1.71, 1.36, 25.19], [-0.0, 2.14, 7.09], [-3.71, -2.14, 7.71], [-0.0, 0.0, 9.61], [-0.0, 2.14, 11.5], [-3.71, -2.14, 12.12], [0.0, 2.14, 13.79], [-3.71, -2.14, 14.36], [0.0, 0.0, 16.19], [0.0, 2.14, 18.03], [-3.71, -2.14, 18.59], [-5.54, -1.07, 20.28], [-3.7, 4.27, 20.84], [-0.0, 6.38, 22.71], [-0.03, 2.21, 24.2], [-3.73, 4.2, 25.29], [-1.85, -1.07, 7.09], [-0.0, 4.28, 7.71], [-1.85, 3.21, 9.61], [-1.86, -1.07, 11.5], [0.0, 4.28, 12.12], [-1.85, 5.35, 13.79], [0.0, 4.28, 14.36], [-1.85, 3.21, 16.19], [-1.85, 5.35, 18.03], [0.0, 4.28, 18.59], [-1.86, -1.06, 20.27], [-0.02, 4.29, 20.84], [-1.92, 3.22, 22.62], [-1.86, -1.0, 24.83], [-0.17, 4.18, 24.96], [-2.02, -0.94, 48.43], [-3.04, 3.74, 48.7], [-1.92, 2.46, 47.81], [-2.89, 0.78, 47.58], [-1.5, 3.19, 45.97], [-0.53, 4.87, 45.77], [-4.38, 1.4, 44.88], [-3.29, 3.29, 44.85], [-1.92, -0.74, 42.82], [-3.01, 3.8, 42.76], [-1.91, 2.48, 41.81], [-2.89, 0.78, 41.69], [-1.5, 3.19, 40.05], [-0.52, 4.88, 39.93], [-4.39, 1.39, 38.98], [-3.31, 3.27, 38.93], [-1.92, -0.74, 36.91], [-3.01, 3.8, 36.86], [-1.91, 2.48, 35.9], [-2.89, 0.78, 35.79], [-1.5, 3.19, 34.14], [-0.52, 4.88, 34.03], [-4.39, 1.39, 33.08], [-3.31, 3.27, 33.02], [-1.89, -0.74, 30.98], [-3.02, 3.81, 30.94], [-1.91, 2.48, 30.04], [-2.87, 0.78, 29.87], [-1.43, 3.16, 28.26], [-0.38, 4.82, 28.04], [-4.19, 1.57, 27.11], [-3.28, 3.49, 27.37], [-4.8, 0.67, 48.43], [-0.26, 2.13, 48.7], [-4.7, -2.35, 47.81], [-0.11, 5.59, 47.58], [-4.28, -1.62, 45.97], [-3.31, 0.06, 45.77], [-1.6, -0.2, 44.88], [-0.52, 1.68, 44.85], [-4.69, 0.87, 42.82], [-0.23, 2.19, 42.76], [-4.69, -2.34, 41.81], [-0.11, 5.6, 41.69], [-4.28, -1.62, 40.05], [-3.3, 0.07, 39.93], [-1.62, -0.22, 38.98], [-0.53, 1.67, 38.93], [-4.69, 0.87, 36.91], [-0.23, 2.19, 36.86], [-4.69, -2.34, 35.9], [-0.11, 5.6, 35.79], [-4.28, -1.62, 34.14], [-3.3, 0.07, 34.03], [-1.62, -0.22, 33.08], [-0.53, 1.67, 33.02], [-4.67, 0.88, 31.0], [-0.24, 2.22, 30.99], [-4.73, -2.32, 30.05], [-0.09, 5.6, 29.85], [-4.46, -1.5, 28.29], [-3.34, 0.11, 28.07], [-1.71, -0.52, 27.14], [-0.79, 1.4, 27.28]], "largest_force_eV_per_A": 0.029}, "notes_on_the_results": {"warnings": ["The slab of Tm₂O₂S carries a field, by which its levels are put 0.15 eV higher at the interface than in its middle. The values are less sure for that."]}, "run_times": ["structure search with the learned potential PET-MAD and D3 (109 atoms): 227 s on 16 vCPUs (AMD EPYC).", "r²SCAN+rVV10 potentials and edges of a bulk crystal in our DFT code, 2 runs (5 to 8 atoms): 4 to 8 s each on 16 vCPUs (AMD EPYC, Intel Xeon).", "HSE06 band edges of a bulk crystal in our DFT code (5 atoms): 21 s on 16 vCPUs (AMD EPYC).", "HSE06 band edges of a bulk crystal in our DFT code (8 atoms): 22 s on 16 vCPUs (AMD EPYC).", "r²SCAN+rVV10 relaxation of a slab in our DFT code, 5 runs (45 to 109 atoms): 57 to 409 s each on 16 vCPUs (AMD EPYC).", "r²SCAN+rVV10 single point of a slab in our DFT code, 5 runs (45 to 109 atoms): 20 to 157 s each on 16 vCPUs (AMD EPYC, Intel Xeon)."]}